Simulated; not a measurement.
{"formula": "Y7Rh6Sn23", "space_group": "P-3m1", "property": "orbital make-up of the electronic states", "method": {"name": "r²SCAN, with Löwdin's projections of the states", "program": "our DFT code", "known_error": "In our tests on 61 crystals, our DFT code and VASP agreed within 0.05 eV on a centre and 1 point on a share nine times in ten, but another choice of orbitals often changes a share by 10 to 60% of itself, and typically moves a centre by 0.1 eV, or by 0.3 for an early metal's d and 0.7 for a metal's p."}, "notes": ["Our DFT code projects the states on free atoms' orbitals, made orthogonal by Löwdin's method, and our own script averages over energy, so counts and shares are approximate.", "A shell's centre is the mean energy of the middle 80% of its filled states, over all its element's atoms, and its marks are the means around their 10% and 90% points. Its count includes its share of the bonds, so a formally empty shell has one too.", "Energies are from the Fermi level, and states are counted down to −12 eV, or −17 for Y 4d, Sn 5s and Sn 5p. A shell may have gaps between its marks, so its centre is a mean and needn't be a level. Weight in a distant band can pull a mark far out, and the centre too.", "Densities of states are of both spins, and are converged to about 5%, except beside narrow peaks and in dips. Those at the Fermi level are averaged over about 0.1 eV, so beside a steep edge they take in its tail.", "The rest of the states lies in shells that aren't named, such as most elements' outer s, or in no orbital, as between the atoms. Most metals' empty p shells aren't projected on, so their neighbours' counts and shares take in part of that weight.", "The d shell of Y is wide enough to take in part of the neighbours' states, so its weight in the filled states and at the Fermi level can be too high.", "These states are calculated without spin–orbit coupling, which would split Sn 5p."], "values": {"filled_shells": {"Y 4d": {"electrons_per_atom": 2.2, "centre_eV": -2.65, "lower_mark_eV": -7.4, "upper_mark_eV": -0.7}, "Rh 4d": {"electrons_per_atom": 8.4, "centre_eV": -3.04, "lower_mark_eV": -4.7, "upper_mark_eV": -1.6}, "Sn 5s": {"electrons_per_atom": 1.4, "centre_eV": -7.5, "lower_mark_eV": -10.1, "upper_mark_eV": -3.1}, "Sn 5p": {"electrons_per_atom": 2.6, "centre_eV": -3.21, "lower_mark_eV": -7.6, "upper_mark_eV": -0.9}}, "states_at_the_fermi_level_per_eV_per_atom": 0.2, "mean_states_per_eV_per_atom_in_ranges_from_the_fermi_level": {"−1.5 to 0 eV": 0.43, "−0.3 to 0 eV": 0.16, "0 to 0.3 eV": 0.32, "0 to 1.5 eV": 0.49}, "shares_at_the_fermi_level_percent": {"Sn 5p": 44, "Y 4d": 23, "Rh 4d": 18, "Sn 5s": 10, "the rest": 5}, "states_at_the_fermi_level_per_eV_per_atom_of_its_element": {"Y 4d": 0.24, "Rh 4d": 0.21, "Sn 5s": 0.032, "Sn 5p": 0.14}}, "structure": {"cell": {"a": 9.831, "c": 9.991}, "sites": [["Y", "1a", 0, 0, 0], ["Y", "6i", 0.4785, 0.5215, 0.3082], ["Rh", "6i", 0.1684, 0.8316, 0.8016], ["Sn", "1b", 0, 0, 0.5], ["Sn", "2d", "1/3", "2/3", 0.1164], ["Sn", "2d", "1/3", "2/3", 0.8236], ["Sn", "6g", 0.3517, 0, 0], ["Sn", "6i", 0.1178, 0.8822, 0.2824], ["Sn", "6i", 0.2221, 0.7779, 0.5451]], "relaxed_in": "r²SCAN", "starting_structure": "a guess, made by putting other elements into another crystal's structure, and relaxing or resizing it with learned potentials"}, "ground_state": {"method": "r²SCAN", "program": "our DFT code", "energy_above_hull_meV_per_atom": 0, "magnetic_order": "none"}, "notes_on_the_results": {"notes": ["Within 1.5 eV of the Fermi level the density of states, per eV and atom and averaged over about 0.1 eV, is highest (0.79) at the lower end of that range. Within 1.5 eV of the Fermi level it is lowest (0.15) at −0.20 eV."]}, "run_times": {"this_property": ["Our DFT code, r²SCAN single point with density of states (36 atoms, 4×4×4 k-mesh, 448-point k-mesh for the density of states): 4.8 min on 16 vCPUs (Intel Xeon)."]}}